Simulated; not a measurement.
{"material": "Fm-3m ThP(100) on P-4m2 CdZnTe₂(001) [zincblende (100)]", "family": "metals on semiconductors and insulators", "design": {"substrate": "CdZnTe2", "film": "ThP", "fit": 1}, "method": "One abrupt interface between two stoichiometric slabs in vacuum, at 0 K, with the film strained to the substrate. Indices are on the axes of each space group's standard setting. Each crystal was relaxed beforehand in r²SCAN+rVV10 in VASP. The learned potential PET-MAD ranked its faces and endings, and with D3 chose the arrangement, and but for magnetic metals and some other magnets set the film's thinning and inner displacements and each slab's far face, which DFT holds as they are. r²SCAN+rVV10 in our DFT code (PAW, 480 eV, dipole correction) relaxed up to 6 Å on each side of the interface, and the same atoms of each slab alone, for up to three pairs of endings. The values are those of the pair with the highest work of separation less the cost of its two cuts, which is the potential's less what the bare slabs gain in DFT. Band edges are those of the unstrained bulk crystals in HSE06, plus any spin–orbit shift from r²SCAN in VASP, lined up by the atoms' potentials in each slab's middle, and followed to the interface along any field there.", "check_against_measurements": {"summary": "The barriers were compared with published measurements on 249 pairs, whatever face was measured and with a pair's two barriers related by its measured gap, and were 0.45 eV off for electrons and 0.53 for holes (root mean square), with the largest misses on wide gaps. Their differences between two substrates under one metal beat predicting none, though for electrons only narrowly without the gaps of over 5 eV, but those between two metals on one substrate didn't: they were 0.44 eV off against 0.38, though 70% of those measured at 0.2 eV or more had the right sign. The works were compared with those of 62 pairs, mostly from liquid drops on ceramics or glass and then raised by 28% (the median by which the solid metals' calculated surface energies exceed their liquids' measured surface tensions), and were 0.76 J/m² too high on average, most of all on nitrides, SiC and diamond, and their differences were worse than predicting none (1.04 against 0.54 J/m²). The dipole is unchecked. Where two metals' barriers were calculated to differ by 0.65 eV or more, the measured difference was typically a third of that, so a ranking of metals is the calculation's, and may not hold in real contacts. The 25 electron barriers that were calculated at 0.6 eV or less, with 1.5 eV or more for holes, were 0.5 eV too low on average. About a fifth of the library was added after this comparison: most of its magnets, ordered alloys and semimetals, every crystal of over 24 atoms, and those with Pr, Nd or a noble gas. Eleven electron barriers with those metals, seven of them Cr's, were then 0.77 eV off, or 0.43 without Cr on BN, which was 2.2 eV too low. Three more were stopped unfinished.", "properties": {"electron barrier": {"bar": "missed, with an error in a change of substrate of 0.63 eV, against a bar of 0.40 and 1.31 for predicting no change", "least_change_taken_as_resolved": "0.65 eV"}, "hole barrier": {"bar": "missed, with an error in a change of substrate of 0.80 eV, against a bar of 0.40 and 1.71 for predicting no change", "least_change_taken_as_resolved": "0.8 eV"}}, "failed": {"a barrier's change between two metals on one substrate": "an error of 0.44 eV, against a bar of 0.40 and 0.38 for predicting no change", "work of separation": "an error in a change of 1.04 J/m², against a bar of 0.45 and 0.54 for predicting no change"}}, "warnings": ["Under this face, CdZnTe₂'s ordered cell has planes with unlike shares of Cd and Zn, where a random alloy's are alike. So its bare levels and the values belong to this ordering and ending, and needn't be the alloy's.", "CdZnTe₂ is a small ordered cell, which stands for a crystal whose mixed atoms are usually disordered. Its gap and band edges may differ from a random one's by a few tenths of an eV.", "Nothing tests how far the two crystals would react in time, or whether this interface could be grown. Other faces, endings or oxygen contents can give very different values."], "caution": "Some of these results are doubtful; see the notes after them.", "substrate": {"formula": "CdZnTe2", "space_group": "P-4m2", "lattice_lengths_A": [4.431, 4.431, 6.381], "face": "(001)", "cells_in_the_ending": 2, "outer_planes_before_relaxing": "Zn, Te₂ at 1.5 Å", "on_the_relaxed_bare_face": "each element's outermost atom lies at a depth of 0.0 Å for Zn, 0.0 Å for Te and 1.8 Å for Cd", "hse06_gap_eV": 1.53, "r2scan_rvv10_gap_without_spin_orbit_coupling_eV": 1.36, "spin_orbit_coupling_included": true, "bare_ionisation_energy_eV": 5.2, "bare_electron_affinity_eV": 3.67}, "film": {"formula": "ThP", "space_group": "Fm-3m", "lattice_lengths_A": [5.854, 5.854, 5.854], "face": "(100)", "cells_in_the_ending": 1, "outer_planes_before_relaxing": "ThP, ThP at 2.9 Å", "on_the_relaxed_bare_face": "each element's outermost atom lies at a depth of 0.0 Å for P and 0.3 Å for Th", "note": "The lattice lengths are the unstrained crystal's, and the bare levels the strained film's.", "bare_work_function_eV": 2.91}, "fit": "5 cells of ThP(100) on 4 of CdZnTe₂(001), with [031] along [010], in 78.5 Å² and 104 atoms; the film is strained by −4.3% and −4.3% in the plane and +0.8% along its normal", "values": {"electron_barrier_eV": 0.36, "hole_barrier_eV": 1.16, "work_of_separation_J_per_m2": 0.82, "shortest_distance_across_A": 2.34, "interface_dipole_eV": -1.12}, "standard_errors": {}, "definitions": {"electron_barrier_eV": "The substrate's conduction edge less the Fermi level.", "hole_barrier_eV": "The Fermi level less the substrate's valence edge.", "work_of_separation_J_per_m2": "The energy to part the interface into two relaxed slabs, with the film still strained.", "shortest_distance_across_A": "The shortest distance between an atom of the substrate and one of the film.", "interface_dipole_eV": "How far joining raises the film's levels against the substrate's, from where a common vacuum level puts them."}, "search": ["the learned potential PET-MAD, with D3's dispersion, relaxed 32 placings, and has a work of separation of 0.84 J/m² for this one", "CdZnTe₂(001) is made neutral by a partly filled outer plane, and ends, before relaxing and in 2 cells of its face, in Zn, Te₂ at 1.5 Å", "ThP ends, before relaxing and in one cell of its face, in ThP, ThP at 2.9 Å", "CdZnTe₂'s indices are on its ordered cell's axes, and its (001) is the (100) face of its parent zincblende"], "other_endings": [], "bonding": "shortest distance across 2.34 Å (P–Zn, the film's atom first); contacts within 1.17 times their covalent radii and 0.7 Å of both atoms' shortest: P–Zn 2.5 per nm² at 2.34–2.47 Å, Th–Zn 1.3 per nm² at 3.07 Å, Th–Te 5.1 per nm² at 3.27–3.54 Å", "structure": {"cell_A": [[0.0, 8.861, 0.0], [-8.861, 0.0, 0.0], [0.0, 0.0, 48.0]], "symbols": "Zn Te Te Cd Cd Te Te Zn Zn Te Te Cd Cd Te Te Zn Zn Te Te Cd Cd Te Te Zn Zn Te Te Cd Cd Te Te Zn Zn Te Te Cd Cd Te Te Zn Zn Te Te Cd Cd Te Te Zn Zn Te Te Cd Cd Te Te Zn Zn Te Te Cd Cd Te Te Zn Th P Th P Th P Th P Th P Th P Th P Th P Th P Th P Th P Th P Th P Th P Th P Th P Th P Th P Th P Th P", "substrate_atoms": 64, "positions_from_the_learned_potential_A": [[-6.64, 2.22, 6.62], [-6.64, 4.67, 6.62], [-2.21, 4.21, 6.62], [-8.85, 8.86, 8.4], [-8.85, 4.43, 8.4], [-0.01, 6.64, 10.14], [-8.85, 2.21, 10.14], [-6.65, 2.22, 11.59], [-6.65, 6.65, 11.59], [-6.65, 4.43, 13.06], [-2.22, 4.43, 13.06], [0.0, 0.0, 14.78], [0.0, 4.43, 14.78], [0.0, 6.65, 16.51], [0.0, 2.22, 16.51], [-6.65, 2.22, 17.97], [-6.65, 6.65, 17.97], [-6.65, 4.43, 19.44], [-2.22, 4.43, 19.44], [0.0, 0.0, 21.16], [0.0, 4.43, 21.16], [0.0, 6.65, 22.89], [0.0, 2.22, 22.89], [-6.65, 2.22, 24.35], [-6.65, 6.65, 24.35], [-6.7, 4.43, 25.86], [-2.19, 4.43, 25.83], [-8.85, 0.29, 27.56], [-0.01, 4.66, 27.65], [-8.29, 6.95, 29.28], [-0.71, 2.48, 29.3], [-5.89, 6.83, 30.21], [-2.21, 6.65, 6.62], [-2.21, 0.24, 6.62], [-6.64, 8.64, 6.62], [-4.42, 4.43, 8.4], [-4.42, 8.86, 8.4], [-4.44, 2.21, 10.14], [-4.42, 6.64, 10.14], [-2.22, 6.65, 11.59], [-2.22, 2.22, 11.59], [-2.22, 0.0, 13.06], [-6.65, 0.0, 13.06], [-4.43, 4.43, 14.78], [-4.43, 0.0, 14.78], [-4.43, 2.22, 16.51], [-4.43, 6.65, 16.51], [-2.22, 6.65, 17.97], [-2.22, 2.22, 17.97], [-2.22, 0.0, 19.44], [-6.65, 0.0, 19.44], [-4.43, 4.43, 21.16], [-4.43, 0.0, 21.16], [-4.43, 2.22, 22.89], [-4.43, 6.65, 22.89], [-2.22, 6.65, 24.35], [-2.22, 2.22, 24.35], [-2.17, 0.0, 25.82], [-6.64, 0.0, 25.82], [-4.45, 4.17, 27.48], [-4.38, 8.74, 27.5], [-5.31, 1.93, 29.23], [-3.62, 6.38, 29.1], [-3.15, 3.02, 30.1], [-3.81, 3.27, 41.15], [-6.47, 4.16, 41.38], [-6.47, 4.17, 38.33], [-3.81, 3.28, 38.34], [-3.81, 3.28, 35.42], [-6.47, 4.17, 35.37], [-6.5, 4.1, 32.54], [-3.78, 3.31, 32.41], [-0.27, 5.05, 41.15], [-2.92, 5.93, 41.38], [-2.93, 5.94, 38.33], [-0.27, 5.05, 38.34], [-0.28, 5.05, 35.43], [-2.94, 5.94, 35.3], [-2.91, 5.96, 32.35], [-0.27, 5.03, 32.5], [-2.04, 8.59, 41.15], [-4.7, 0.62, 41.38], [-4.7, 0.62, 38.33], [-2.04, 8.6, 38.34], [-2.05, 8.59, 35.41], [-4.7, 0.63, 35.31], [-4.7, 0.65, 32.37], [-2.06, 8.61, 32.42], [-7.35, 1.5, 41.15], [-1.15, 2.39, 41.38], [-1.16, 2.39, 38.33], [-7.36, 1.51, 38.34], [-7.35, 1.5, 35.44], [-1.15, 2.39, 35.39], [-1.09, 2.37, 32.5], [-7.34, 1.46, 32.51], [-5.58, 6.82, 41.15], [-8.24, 7.71, 41.38], [-8.24, 7.71, 38.33], [-5.59, 6.82, 38.34], [-5.59, 6.83, 35.46], [-8.25, 7.71, 35.35], [-8.28, 7.68, 32.44], [-5.6, 6.81, 32.53]], "relaxed_positions_A": [[-6.64, 2.22, 6.62], [-6.64, 4.67, 6.62], [-2.21, 4.21, 6.62], [-8.85, 8.86, 8.4], [-8.85, 4.43, 8.4], [-0.01, 6.64, 10.14], [-8.85, 2.21, 10.14], [-6.65, 2.22, 11.59], [-6.65, 6.65, 11.59], [-6.65, 4.43, 13.06], [-2.22, 4.43, 13.06], [0.0, 0.0, 14.78], [0.0, 4.43, 14.78], [0.0, 6.65, 16.51], [0.0, 2.22, 16.51], [-6.65, 2.22, 17.97], [-6.65, 6.65, 17.97], [-6.65, 4.43, 19.44], [-2.22, 4.43, 19.44], [0.0, 0.0, 21.16], [0.0, 4.43, 21.16], [0.0, 6.65, 22.89], [0.0, 2.22, 22.89], [-6.65, 2.22, 24.35], [-6.65, 6.65, 24.35], [-6.68, 4.43, 25.85], [-2.22, 4.43, 25.82], [-8.85, 0.2, 27.6], [-0.03, 4.6, 27.6], [-8.36, 6.86, 29.29], [-0.59, 2.41, 29.3], [-5.92, 7.05, 30.22], [-2.21, 6.65, 6.62], [-2.21, 0.24, 6.62], [-6.64, 8.64, 6.62], [-4.42, 4.43, 8.4], [-4.42, 8.86, 8.4], [-4.44, 2.21, 10.14], [-4.42, 6.64, 10.14], [-2.22, 6.65, 11.59], [-2.22, 2.22, 11.59], [-2.22, 0.0, 13.06], [-6.65, 0.0, 13.06], [-4.43, 4.43, 14.78], [-4.43, 0.0, 14.78], [-4.43, 2.22, 16.51], [-4.43, 6.65, 16.51], [-2.22, 6.65, 17.97], [-2.22, 2.22, 17.97], [-2.22, 0.0, 19.44], [-6.65, 0.0, 19.44], [-4.43, 4.43, 21.16], [-4.43, 0.0, 21.16], [-4.43, 2.22, 22.89], [-4.43, 6.65, 22.89], [-2.22, 6.65, 24.35], [-2.22, 2.22, 24.35], [-2.16, 0.01, 25.8], [-6.67, -0.0, 25.8], [-4.46, 4.26, 27.58], [-4.4, 8.81, 27.47], [-5.37, 2.0, 29.18], [-3.67, 6.53, 29.1], [-3.06, 2.44, 30.18], [-3.81, 3.27, 41.22], [-6.46, 4.15, 41.45], [-6.47, 4.16, 38.4], [-3.81, 3.27, 38.41], [-3.8, 3.27, 35.36], [-6.46, 4.16, 35.43], [-6.46, 4.11, 32.54], [-3.79, 3.31, 32.36], [-0.26, 5.04, 41.22], [-2.92, 5.93, 41.45], [-2.92, 5.93, 38.4], [-0.27, 5.04, 38.41], [-0.27, 5.04, 35.47], [-2.93, 5.93, 35.36], [-2.92, 5.95, 32.36], [-0.27, 5.03, 32.53], [-2.03, 8.58, 41.22], [-4.69, 0.61, 41.45], [-4.7, 0.61, 38.4], [-2.04, 8.59, 38.41], [-2.05, 8.59, 35.43], [-4.69, 0.61, 35.37], [-4.71, 0.65, 32.39], [-2.05, 8.59, 32.41], [-7.35, 1.49, 41.22], [-1.15, 2.38, 41.45], [-1.15, 2.38, 38.4], [-7.35, 1.5, 38.41], [-7.34, 1.49, 35.49], [-1.14, 2.38, 35.45], [-1.12, 2.37, 32.54], [-7.35, 1.47, 32.56], [-5.58, 6.81, 41.22], [-8.24, 7.7, 41.45], [-8.24, 7.7, 38.4], [-5.58, 6.82, 38.41], [-5.58, 6.82, 35.43], [-8.25, 7.7, 35.4], [-8.27, 7.69, 32.45], [-5.61, 6.79, 32.52]], "largest_force_eV_per_A": 0.061}, "notes_on_the_results": {"known_limit": "Against measurements of liquid metals on crystals with a gap, this method's works of separation did worse than predicting no change. They are those of ideal, clean faces, and can be many times the measured ones, above all on diamond, SiC and nitrides. ", "warnings": ["CdZnTe₂'s bare levels, and so the dipole, are those of its partly filled plane, and may be far from a real surface's. So may the line-up, where the crystals hardly bond.", "Alone, the slab of CdZnTe₂ has rearranged, moving an atom of Zn by 1.4 Å. Its bare levels are that slab's, and the work is measured against it."]}, "run_times": ["structure search with the learned potential PET-MAD and D3 (104 atoms): 114 s on 16 vCPUs (AMD EPYC).", "r²SCAN+rVV10 potentials and edges of a bulk crystal in our DFT code (4 atoms): 5 s on 16 vCPUs (AMD EPYC).", "HSE06 band edges of a bulk crystal in our DFT code (4 atoms): 8 s on 16 vCPUs (AMD EPYC).", "r²SCAN+rVV10 relaxation of a slab in our DFT code, 3 runs (40 to 104 atoms): 64 to 536 s each on 16 vCPUs (Intel Xeon).", "r²SCAN+rVV10 single point of a slab in our DFT code, 3 runs (40 to 104 atoms): 65 to 637 s each on 16 vCPUs (Intel Xeon)."]}